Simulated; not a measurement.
{"formula": "FrRb2As", "space_group": "Cmcm", "property": "plasma frequency and Fermi velocity", "method": {"name": "r²SCAN+rVV10", "program": "The DFT code and BoltzTraP2 26.3.1", "known_error": "In our tests on 28 metals, its plasma frequencies missed the measured ones by 13% in the median and were mostly too high, most of all in the magnets Fe and FeSn, at 1.7 and 2.6 times the measured."}, "notes": ["BoltzTraP2 interpolated the bands from 276 irreducible k-points. The sums over the Fermi surface are at 300 K, without spin–orbit coupling. The plasma frequency is Drude's, unscreened. All electrons are taken to have one mean free path λ, which isn't calculated. Correlations that make electrons heavier are left out.", "The remaining notes are on the crystal's structure and ground state.", "Nearly all the compounds of Fr from which the hull is built are copies of like elements' compounds, so a missing competing phase is likelier than usual."], "caution": "Some of these results are doubtful; see the notes after them.", "structure": {"cell": {"a": 5.718, "b": 12.837, "c": 10.392}, "sites": [["Fr", "4c", 0, 0.0593, 0.25], ["Rb", "8f", 0, 0.3375, 0.0673], ["As", "4c", 0, 0.7571, 0.25]], "relaxed_in": "r²SCAN+rVV10", "starting_structure": "a guess, made by putting other elements into another crystal's structure, with its cell estimated from like compounds, by learned potentials and a fit to DFT's volumes"}, "values": {"plasma_frequency_eV": 0.61, "rms_fermi_velocity_1e5_m_per_s": 2.37, "resistivity_times_mean_free_path_1e-16_ohm_m2": 472, "lowest_plasma_frequency_eV": 0.59, "highest_plasma_frequency_eV": 0.64, "resistivity_times_mean_free_path_along_best_axis_1e-16_ohm_m2": 419, "resistivity_times_mean_free_path_along_worst_axis_1e-16_ohm_m2": 524}, "ground_state": {"method": "r²SCAN+rVV10", "program": "dft", "energy_above_hull_meV_per_atom": 34, "magnetic_order": "none"}, "notes_on_the_results": {"notes": ["The plasma frequency is 0.64 eV along c, 0.60 along b and 0.59 along a, with a root mean square of 0.61. On their own k-mesh, these sums have 0.12 states per eV and atom at the Fermi level.", "The resistivity times λ is 419 × 10⁻¹⁶ Ω m² along a, 485 along b and 524 along c, with a harmonic mean of 472.", "In this method it has few carriers, whose number rests on a slight overlap of the bands, so these figures are only rough.", "The remaining notes are on the crystal's structure and ground state.", "The crystal's relaxation moved far from the starting structure.", "Spin–orbit coupling takes the ground state's density of states at the Fermi level from 0.12 to 0.10 per eV per atom."]}, "run_times": {"this_property": ["r²SCAN+rVV10 single point with band energies, 5 runs (8 atoms, 120 k-points): from 15 s (bands at 52 k-points) to 57 s (bands at 320 k-points) on 16 vCPUs (Intel Xeon), summing to 3.1 min.", "BoltzTraP2, band interpolation and Boltzmann transport, 3 runs (8 atoms, 5 bands): from 2 s (52 irreducible k-points) to 2 s (276 irreducible k-points) on 4 vCPUs (AMD EPYC), summing to 6 s.", "Together these used 50 vCPU-minutes."]}}